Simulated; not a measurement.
{"property": "nucleation of a metal on a surface: a small cluster, flat against heaped", "metal": "Sn", "atoms": 2, "substrate": "Ir(111)", "series": ["Sn clusters on Ir(111), by the number of atoms", "Clusters of 2 atoms on Ir(111), by the metal", "Clusters of 2 Sn atoms, by the substrate"], "slab": "The slab was cut from the bulk crystal, and its lowest 32 atoms are held. Its cell has 64 atoms.", "method": "Plane-wave PAW DFT, with a dipole correction, a 3×3 k-mesh and 0.15 eV of Gaussian smearing, from which the energies are extrapolated to none. r²SCAN+rVV10 (cutoff 570 eV) chose the structures. RPBE (420 eV) and PBEsol (420 eV) relaxed those again wherever they give a value, with no wider search. Each of these has its own lattice constant. In the DFT code each final energy had a search for lower electronic states with collinear spins, which doesn't try every magnetic order. There is no spin–orbit, zero-point or thermal term, and no vibrations were calculated. The free atom is in each method's lowest state, which needn't be the real atom's.", "search": "The learned potentials PET-MAD-S v1.6.0 and PET-OMat-S v1.0.0 (with D3) relaxed 200 random, grown and altered starts, and any that split or came within 4.3 Å of its periodic image was dropped. r²SCAN+rVV10 at 450 eV on a 2×2 k-mesh shifted off Γ began to relax 8 of their low structures, and went on with 5, of which 4 had the full settings. A potential also chose some of the relaxations' steps, but every structure here ends on DFT's own forces (at most 0.06 eV/Å, or 0.08 in the other relaxed methods).", "definitions": "A cluster is heaped if an atom sits on top of others, or stands over 1.2 Å above one and clearly further from the slab, so an upright one counts. Any other is called flat, and can be tilted, puckered or even three-dimensional. Either may be a saddle. One under which a bond of the slab has parted counts apart, as reacted. Reactions, alloying and defects weren't searched for. But for their difference, the energies are of the lower of flat and heaped, and a positive binding is a gain.", "known_errors": "This method missed our own marks against measurements. In r²SCAN+rVV10, dimers' binding on metals had a median error of 47% (0.09 eV; always guessing the measured median gives 34%), too strong in 6 of 14, with the right sign in 10 of 11 changes over 0.1 eV. Lone atoms' binding, nearly all on metals, had a median error of 26% (0.53 eV; always guessing the measured median gives 15%), too strong in 21 of 26, with the right sign in 48 of 62 changes over 0.1 eV. Whether the flat cluster of six is the lower gave the observed wetting in 50 of 59 pairs, and wrongly said 'wets' in 9 and 'does not wet' in 0, while guessing that metals alone are wetted gets 50. No nitride, silica or passivated face was among these. A search of twice the effort from another seed, on 25 random pairs of this sort, ended over 0.1 eV lower for 8 of 129 structures and as much higher for 1 (by at most 1.2 eV, or 11% of that one's binding against free atoms). It found 6 forms that the first hadn't, and missed 3. With a denser mesh (and a metal one layer thicker) or a wider sheet, the binding per atom of 12 clusters of four against free atoms moved by at most 0.09 eV (2%). Heaped less flat moved by at most 0.11 eV (10% of its mean size), but for one case whose new search missed the lowest heap, by 2.0 eV.", "doubts": ["Some of these results are doubtful; see the notes after them."], "energies_eV": {"binding per atom, against lone adatoms": {"r²SCAN+rVV10": 0.04, "RPBE": 0.03, "PBEsol": 0.05}, "binding of the last atom, against a lone adatom": {"r²SCAN+rVV10": 0.09, "RPBE": 0.05, "PBEsol": 0.1}, "binding per atom, against free atoms": {"r²SCAN+rVV10": 5.0, "RPBE": 4.1, "PBEsol": 5.02}}, "agreement_on_the_sign": {"binding per atom, against lone adatoms": "too close to tell, as a value is within 0.04 eV of zero"}, "forms_not_found": {"heaped": "Of the heaped structures that r²SCAN+rVV10 followed, 1 became flat and 1 fell apart."}, "structures_in_r²SCAN+rVV10": {"surface_cell_ang": [[10.84, 0.0], [5.42, 9.39]], "flat": {"shape": "a line", "raised_atoms": 0, "distances_between_neighbours_ang": [3.41], "each_atom's_nearest_in_the_slab_ang": ["Ir 2.69, Ir 2.69, Ir 2.75", "Ir 2.68, Ir 2.68, Ir 2.77"], "heights_over_the_clean_slab's_highest_atom_but_H_ang": [2.25, 2.24], "largest_move_of_a_slab_atom_but_H_ang": 0.07, "bader_charge_e": 1.24, "atoms'_Hirshfeld_moments_muB": [0.0, 0.0], "moment_of_the_cell_muB": 0.0, "work_function_eV": 5.02, "binding_within_the_cluster_lifted_off_and_frozen_eV": 1.66, "binding_of_that_frozen_cluster_to_the_slab_eV": 8.34, "distance_to_its_periodic_image_ang": 8.1, "atoms_from_its_middle_ang": ["Sn 1.48 0.85 0.00", "Sn -1.48 -0.85 0.00"], "nearest_slab_atoms_ang": ["Ir -2.74 0.04 -2.19", "Ir -1.34 -2.39 -2.19", "Ir 2.76 -0.01 -2.19", "Ir 1.37 2.39 -2.19", "Ir 0.02 0.01 -2.17"]}}, "lone_adatom": {"binding_against_the_free_atom_eV": {"r²SCAN+rVV10": 4.96, "RPBE": 4.08, "PBEsol": 4.97}, "in_r²SCAN+rVV10": {"each_atom's_nearest_in_the_slab_ang": ["Ir 2.69, Ir 2.69, Ir 2.70"], "heights_over_the_clean_slab's_highest_atom_but_H_ang": [2.22], "largest_move_of_a_slab_atom_but_H_ang": 0.06, "bader_charge_e": 0.68, "atoms'_Hirshfeld_moments_muB": [0.0], "moment_of_the_cell_muB": 0.0, "work_function_eV": 5.2}}, "free_atom's_unpaired_electrons": {"r²SCAN+rVV10": 2.0, "RPBE": 2.0, "PBEsol": 2.0}, "clean_slab_in_r²SCAN+rVV10": {"work_function_eV": 5.57}, "notes_on_the_results": {"doubts": ["The program questioned the state or energy of the free atom in PBEsol (fractionally_occupied_shell)."]}, "run_times": ["search for a cluster's structures on the learned potential PET-MAD-S v1.6.0, 2 runs (65 to 66 atoms): 94 to 256 s each on 8 vCPUs (AMD EPYC).", "search for a cluster's structures on the learned potential PET-OMat-S v1.0.0, 2 runs (65 to 66 atoms): 40 to 143 s each on 8 vCPUs (AMD EPYC, Intel Xeon).", "r²SCAN+rVV10 points of a first look at a cluster (first steps chosen on PET-MAD-S v1.6.0, corrected to them), in the DFT code, 5 runs (65 to 66 atoms): 17 to 30 s each on one H100.", "r²SCAN+rVV10 points of a first look at a cluster (first steps chosen on PET-OMat-S v1.0.0, corrected to them), in the DFT code, 7 runs (65 to 66 atoms): 15 to 18 s each on one H100.", "r²SCAN+rVV10 points that relax a cluster (first steps chosen on PET-OMat-S v1.0.0, corrected to them), in the DFT code, 2 runs (66 atoms): 20 to 27 s each on one H100.", "r²SCAN+rVV10 points that relax a cluster, with the search for lower states (first steps chosen on PET-OMat-S v1.0.0, corrected to them), in the DFT code, 3 runs (66 atoms): 51 to 76 s each on one H100.", "r²SCAN+rVV10 points that relax a cluster, with the search for lower states (first steps chosen on PET-MAD-S v1.6.0, corrected to them), in the DFT code, 3 runs (65 to 66 atoms): 46 to 52 s each on one H100.", "r²SCAN+rVV10 points that relax a cluster, with the search for lower states, in the DFT code (66 atoms): 44 s on one H100.", "RPBE points that relax a cluster, with the search for lower states (first steps chosen on PET-OMat-S v1.0.0, corrected to them), in the DFT code (66 atoms): 24 s on one H100.", "PBEsol points that relax a cluster, with the search for lower states (first steps chosen on PET-OMat-S v1.0.0, corrected to them), in the DFT code (66 atoms): 28 s on one H100.", "r²SCAN+rVV10 single points of a cluster lifted off its slab, with the search for lower states, in the DFT code (2 atoms): 10 s on one H100.", "r²SCAN+rVV10 relaxation of a bulk metal in the DFT code (1 atoms): 12 s on 8 vCPUs (AMD EPYC).", "r²SCAN+rVV10 relaxation of a clean slab (64 atoms): 576 s on 16 vCPUs (AMD EPYC).", "test of whether clusters break a slab's bonds, on the learned potential PET-MAD-S v1.6.0 (68 atoms): 86 s on 4 vCPUs (AMD EPYC).", "test of whether clusters break a slab's bonds, on the learned potential PET-OMat-S v1.0.0 (68 atoms): 66 s on 4 vCPUs (AMD EPYC).", "RPBE relaxation of a bulk metal in the DFT code (1 atoms): 9 s on 8 vCPUs (AMD EPYC).", "RPBE relaxation of a clean slab, 2 runs (64 atoms): 17 to 222 s each on 16 vCPUs (AMD EPYC).", "RPBE points that relax a cluster, with the search for lower states (first steps chosen on PET-MAD-S v1.6.0, corrected to them), in the DFT code (65 atoms): 26 s on one H100.", "PBEsol relaxation of a bulk metal in the DFT code (1 atoms): 8 s on 8 vCPUs (AMD EPYC).", "PBEsol relaxation of a clean slab, 2 runs (64 atoms): 17 to 204 s each on 16 vCPUs (AMD EPYC).", "PBEsol points that relax a cluster, with the search for lower states (first steps chosen on PET-MAD-S v1.6.0, corrected to them), in the DFT code (65 atoms): 25 s on one H100.", "r²SCAN+rVV10 single point of a clean slab, with the search for lower states, in the DFT code (64 atoms): 574 s on 16 vCPUs (AMD EPYC).", "r²SCAN+rVV10 states of a free atom in the DFT code (1 atoms): 113 s on 8 vCPUs (AMD EPYC).", "RPBE single point of a clean slab, with the search for lower states, in the DFT code (64 atoms): 209 s on 16 vCPUs (AMD EPYC).", "RPBE states of a free atom in the DFT code (1 atoms): 39 s on 8 vCPUs (AMD EPYC).", "PBEsol single point of a clean slab, with the search for lower states, in the DFT code (64 atoms): 223 s on 16 vCPUs (AMD EPYC).", "PBEsol states of a free atom in the DFT code (1 atoms): 70 s on 8 vCPUs (AMD EPYC)."]}